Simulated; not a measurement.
{"property": "how strain changes a point defect's energies", "host": "α-quartz", "formula": "SiO2", "defect": "Hf on a site of Si paired with Zr on a site of Si", "symbol": "Hf_Si–Zr_Si", "method": "Plane-wave PAW DFT, in a supercell of 144 sites with one k-point away from Γ, Gaussian smearing of 0.01 eV and no symmetry, at 0 K and without vibrations, dispersion or spin–orbit coupling. Each charge starts from its own lowest site, structure and spin, which a search of many sites, rebonded shapes and random moves had found in r²SCAN and HSE06, without strain and with an older build. HSE06 relaxed the atoms to 0.005 eV/Å without strain, and to 0.01 at each strain of the series. DD-r²SCAN and r²SCAN each moved the atoms again, without strain. Each method has its own lattice and elastic constants, and its cutoff's middle is 510 eV in HSE06, 570 eV in DD-r²SCAN and 570 eV in r²SCAN. DD-r²SCAN is a dielectric-dependent global hybrid on r²SCAN, whose 41.7% of exact exchange is the inverse of r²SCAN's optical permittivity. G₀W₀ gives only the slope of the host's gap, on r²SCAN's orbitals and lattice and among 4×4×2 k-points, and warned that its gap or screening isn't converged. Each relaxed cell was searched for lower electronic states, with an open shell's net spin held. A strained one starts from the unstrained structure and magnetic order, so another form may come lower under strain. Dipoles come from the stress less the perfect supercell's, averaged over the defect's own symmetry. Charged formation energies have Kumagai and Oba's correction, with r²SCAN's static permittivity and its slope in the strain. Their dipoles take the band edge's own slope, in place of the program's estimated offset.", "known_error": "Against measurements, and as a share of their mean size, HSE06 missed the volumes of 12 dopants in Si, Ge, GaAs and diamond by 20% on average, the pressure shifts of 16 levels in Si, Ge, GaAs and InP by 19%, and the traceless dipoles of 6 defects in Si and diamond by 26%, with every clear sign right. Most of those levels' shifts are largely the band's own. No other host was checked, and so no oxide or nitride.", "definitions": "Strain and stress are positive in tension. The conventional cell's a lies along x and its b in the plane of x and y, and tensors are listed as xx, yy, zz, yz, xz and xy. The elastic dipole is minus the formation energy's slope in the strain, with the atoms' chemical potentials fixed. The relaxation volume is that energy's slope in the pressure, where 1 Å³ is 6.24 meV/GPa. It's the crystal's change of volume at a fixed number of sites. An atom's listed neighbours are only its nearest, and may leave out bonds that are over about a tenth longer. A charged defect's values depend on where its electrons go, and have the Fermi level tied to the valence band's top unless they name the conduction band. Where a strain splits either edge, dipoles and slopes take its mean, while the series takes the highest valence state and the lowest conduction one. Under biaxial strain the crystal is a film on the named plane with a free face, and under uniaxial stress a bar along the named direction with free sides, both by linear elasticity. Slopes are for the printed orientation under each equivalent plane or direction. The series takes at each sign the one that lowers the energy most, as if the defect could turn. Each charge is oriented and turned by itself, so the difference of two charges' printed slopes needn't be a level's. The values hold only for the printed form and its copies under the host's symmetry. Any form on an unlike site or along an unlike bond wasn't strained, though it can lie close in energy and have slopes of the other sign.", "notes": ["In this host relaxation volumes, and the slopes that follow from them, can depend on the supercell's size. In r²SCAN a larger supercell changed 5 of 14 tested states' relaxation volumes in this host by 12 to 26%.", "A charged state's volume from the pressure series' energies is rough in this host. A level that involves a strongly relaxed state can depend on the cell. ", "At the charge 0: In the search this pair lay above its separated parts at every Fermi level, so it isn't bound, and would last only while they can't move.", "By the search it can also take the charge -1, at which it wasn't strained.", "All the methods share a supercell and k-point that needn't have the host's symmetry. Where an unpaired electron has nearly equal orbitals to choose from, that can pick one or turn the dipole.", "In HSE06 even the far atoms around the charge +1 moved by a mean 0.10 Å, so its dipole probably depends on the supercell."], "host_crystal": {"space_group": "P3_221", "a_b_c_Å": {"HSE06": [4.982, 4.982, 5.467], "DD-r²SCAN": [4.904, 4.904, 5.392], "r²SCAN": [4.919, 4.919, 5.416]}, "volume_per_atom_Å3": {"HSE06": 13.06, "DD-r²SCAN": 12.48, "r²SCAN": 12.61}, "bulk_modulus_GPa": {"HSE06": 32, "DD-r²SCAN": 36, "r²SCAN": 38}, "elastic_constants_in_HSE06_GPa": {"C11": 87, "C12": -3, "C13": 7, "C14": 20, "C24": -20, "C33": 94, "C44": 55, "C56": 20, "C66": 45}, "band_gap_eV": {"HSE06": 7.7, "DD-r²SCAN": 10.63, "r²SCAN": 6.61}, "gap_under_pressure_meV_per_GPa": {"HSE06": 105.0, "DD-r²SCAN": 129.0, "r²SCAN": 93.1, "G₀W₀": 77.2}, "dipole_to_add_per_unit_charge_for_the_conduction_band_in_HSE06_eV": [3.5, 3.5, 3.0, 0.0, 0.0, 0.0]}, "states": [{"charge": 1, "net_spin_μB": 1, "structure_in_HSE06": {"point_group_within_0.04_Å": "1", "in_words": "One Zr lies between the sites, with 3 O at 1.90 to 1.95 Å, 1 O at 2.19 Å and 1 O at 2.40 Å. One Hf has 3 O at 1.91 Å and 1 O at 2.09 Å, and lies 0.39 Å from a site of Si, which in the perfect crystal has 4 neighbours at a mean 1.61 Å. One O lies between the sites, with 1 Hf at 2.09 Å and 1 Zr at 2.19 Å. A site of Si, which in the perfect crystal has 4 neighbours at a mean 1.61 Å, is empty, with 2 O at 1.88 to 1.94 Å and 1 O at 2.19 Å from its middle. A site of O, which in the perfect crystal has 2 neighbours at a mean 1.61 Å, is empty, with 1 Hf at 1.23 Å from its middle. The host's other largest moves are O by 0.59 Å, O by 0.54 Å, O by 0.50 Å and O by 0.48 Å. The largest moments, in μB, are 0.84 on O.", "nearest_atoms_Å": ["O -0.60 0.01 0.26", "Hf 0.62 1.47 1.10", "Zr -0.03 -1.56 -1.17", "O -0.66 -2.52 0.34", "O 1.68 -0.63 -1.04", "O 1.74 2.41 -0.12", "O 1.82 0.81 2.43", "O -0.37 2.81 2.04", "O -1.26 -0.42 -2.13", "O -0.71 -3.14 -2.84", "O -0.95 -3.54 2.67"]}, "Bader_charges_and_volumes_in_HSE06": "Zr +2.71 e and 11.6 Å³; Hf +2.74 e and 12.5 Å³; O -0.75 e and 16.6 Å³; the perfect host's O -1.68 e and 18.2 Å³; the perfect host's Si +3.35 e and 2.7 Å³", "elastic_dipole_eV": {"HSE06": [2.6, 6.3, 2.5, -7.2, -1.0, 3.1], "DD-r²SCAN": [2.4, 8.6, 2.0, -7.7, 1.2, 4.8], "r²SCAN": [3.4, 7.2, 2.6, -7.4, -0.8, 3.4]}, "relaxation_volume_Å3": {"HSE06": 19.4, "DD-r²SCAN": 19.9, "r²SCAN": 19.2}, "relaxation_volume_with_the_Fermi_level_at_the_conduction_band_Å3": {"HSE06": 36.3, "DD-r²SCAN": 40.6, "r²SCAN": 34.1}, "slopes_of_the_formation_energy": {"meV_per_%_of_biaxial_strain": {"(0 0 1)": {"HSE06": -85, "DD-r²SCAN": -106, "r²SCAN": -100}}, "meV_per_%_of_strain_under_uniaxial_stress": {"[1 0 0]": {"HSE06": -48, "DD-r²SCAN": -42, "r²SCAN": -46}, "[1 1 0]": {"HSE06": -68, "DD-r²SCAN": -91, "r²SCAN": -77}, "[0 1 0]": {"HSE06": -5, "DD-r²SCAN": -4, "r²SCAN": -2}}}}, {"charge": 0, "net_spin_μB": 0, "structure_in_HSE06": {"point_group_within_0.1_Å": "1", "in_words": "One Zr has 4 O at 1.91 to 1.94 Å, and lies 0.43 Å from a site of Si, which in the perfect crystal has 4 neighbours at a mean 1.61 Å. One Hf has 4 O at 1.91 to 1.93 Å, and lies 0.25 Å from a site of Si, which in the perfect crystal has 4 neighbours at a mean 1.61 Å. The host's other largest moves are O by 0.64 Å, O by 0.55 Å, O by 0.49 Å and O by 0.48 Å.", "nearest_atoms_Å": ["Hf 0.39 1.35 1.04", "Zr -0.45 -1.32 -1.04", "O -0.71 -0.05 0.36", "O -0.81 2.65 1.79", "O -1.09 -2.91 -0.15", "O 1.58 0.62 2.37", "O -1.59 -0.61 -2.43", "O 1.50 2.10 -0.35", "O 1.44 -1.10 -1.45"]}, "Bader_charges_and_volumes_in_HSE06": "Zr +2.68 e and 12.2 Å³; Hf +2.71 e and 12.2 Å³", "elastic_dipole_eV": {"HSE06": [6.5, 11.5, 7.4, -3.5, -1.8, 2.9], "DD-r²SCAN": [7.5, 12.1, 8.1, -4.5, -2.0, 3.2], "r²SCAN": [7.8, 11.7, 8.6, -4.2, -2.0, 3.0]}, "relaxation_volume_Å3": {"HSE06": 42.9, "DD-r²SCAN": 41.5, "r²SCAN": 39.7}, "slopes_of_the_formation_energy": {"meV_per_%_of_biaxial_strain": {"(0 0 1)": {"HSE06": -169, "DD-r²SCAN": -183, "r²SCAN": -175}}, "meV_per_%_of_strain_under_uniaxial_stress": {"[1 0 0]": {"HSE06": -68, "DD-r²SCAN": -70, "r²SCAN": -65}, "[1 1 0]": {"HSE06": -119, "DD-r²SCAN": -120, "r²SCAN": -114}, "[0 1 0]": {"HSE06": -56, "DD-r²SCAN": -43, "r²SCAN": -40}}}}], "levels": [{"transition": "(+1/0)", "notes": ["In r²SCAN it lies outside the gap."], "above_the_valence_band_eV": {"HSE06": 0.55, "DD-r²SCAN": 2.57, "r²SCAN": -0.04}, "growth_of_its_distance_from_the_valence_band_meV_per_GPa": {"HSE06": 146, "DD-r²SCAN": 135, "r²SCAN": 128}, "growth_of_its_distance_from_the_conduction_band_meV_per_GPa": {"HSE06": -41, "DD-r²SCAN": -6, "r²SCAN": -35}}], "agreement_of_the_methods": "Each of the defect's volumes and slopes has 3 methods. Of the 12 that aren't close to zero, they agree on every sign, and their range is a median 13% of the largest size. They agree on the order of the charges' volumes.", "series_in_HSE06": {"hydrostatic_pressure": {"volume_change_%": [-1.5, 0.0, 1.5], "pressure_GPa": [0.52, 0.0, -0.45], "band_gap_eV": [7.754, 7.702, 7.649], "charge_+1": {"change_in_formation_energy_meV": [62, 0, -50], "the_same_at_the_conduction_band_meV": [114, 0, -104], "mean_distance_from_Zr_to_its_3_nearest_O_Å": [1.929, 1.928, 1.927], "mean_distance_from_Hf_to_its_4_nearest_O_Å": [1.951, 1.951, 1.951]}, "charge_0": {"change_in_formation_energy_meV": [132, 0, -124], "mean_distance_from_Zr_to_its_4_nearest_O_Å": [1.928, 1.928, 1.928], "mean_distance_from_Hf_to_its_4_nearest_O_Å": [1.922, 1.922, 1.923]}, "(+1/0)_above_the_valence_band_eV": [0.616, 0.546, 0.472]}, "biaxial_strain_on_(0 0 1)": {"strain_%": [-2.0, -1.0, 0.0, 1.0, 2.0], "stress_GPa": [-1.82, -0.88, 0.0, 0.78, 1.53], "volume_change_per_unit_strain": 1.85, "band_gap_eV": [7.834, 7.768, 7.702, 7.633, 7.55], "rise_of_the_valence_top_beyond_its_mean_slope_meV": [-1, -1, 0, 4, 21], "charge_+1": {"change_in_formation_energy_meV": [177, 86, 0, -76, -124], "the_same_at_the_conduction_band_meV": [309, 152, 0, -145, -276], "mean_distance_from_Zr_to_its_3_nearest_O_Å": [1.927, 1.928, 1.928, 1.93, 1.933], "mean_distance_from_Hf_to_its_4_nearest_O_Å": [1.95, 1.951, 1.951, 1.953, 1.955]}, "charge_0": {"change_in_formation_energy_meV": [348, 172, 0, -166, -321], "mean_distance_from_Zr_to_its_4_nearest_O_Å": [1.927, 1.927, 1.928, 1.928, 1.929], "mean_distance_from_Hf_to_its_4_nearest_O_Å": [1.922, 1.922, 1.922, 1.923, 1.923]}, "(+1/0)_above_the_valence_band_eV": [0.717, 0.632, 0.546, 0.456, 0.349]}, "uniaxial_stress_along_[1 0 0]_unless_another_is_named": {"strain_%": [-1.0, 0.0, 1.0], "stress_GPa": [-0.8, 0.0, 0.8], "volume_change_per_unit_strain": 0.89, "band_gap_eV": [7.733, 7.702, 7.657], "rise_of_the_valence_top_beyond_its_mean_slope_meV": [0, 0, 13], "charge_+1": {"direction": ["[0 1 0]", null, "[1 1 0]"], "change_in_formation_energy_meV": [3, 0, -54], "the_same_at_the_conduction_band_meV": [34, 0, -100], "mean_distance_from_Zr_to_its_3_nearest_O_Å": [1.929, 1.928, 1.93], "mean_distance_from_Hf_to_its_4_nearest_O_Å": [1.95, 1.951, 1.953]}, "charge_0": {"direction": ["[0 1 0]", null, "[1 1 0]"], "change_in_formation_energy_meV": [53, 0, -122], "mean_distance_from_Zr_to_its_4_nearest_O_Å": [1.928, 1.928, 1.928], "mean_distance_from_Hf_to_its_4_nearest_O_Å": [1.922, 1.922, 1.923]}, "(+1/0)_above_the_valence_band_eV": [0.596, 0.546, 0.478]}}, "run_times": ["HSE06 relaxation and search for lower states of the perfect supercell, in the DFT code (144 atoms): 24 s on one H200.", "HSE06 relaxation and search for lower states, in the DFT code, 2 runs (144 atoms): 27 to 40 s each on one H100.", "HSE06 relaxations and searches for lower states under strain of the perfect supercell, in the DFT code, 2 runs (144 atoms): 36 to 37 s each on one H100.", "HSE06 relaxations and searches for lower states under strain of the perfect supercell, in the DFT code, 2 runs (144 atoms): 38 to 68 s each on one H200.", "HSE06 relaxations and searches for lower states under strain, in the DFT code, 2 runs (144 atoms): 147 to 221 s each on one H100.", "DD-r²SCAN relaxation and search for lower states of the perfect supercell, in the DFT code (144 atoms): 47 s on one H200.", "DD-r²SCAN relaxation and search for lower states, in the DFT code, 2 runs (144 atoms): 44 to 63 s each on one H100.", "r²SCAN relaxation and search for lower states of the perfect supercell, in the DFT code (144 atoms): 97 s on 8 vCPUs (AMD EPYC).", "r²SCAN relaxation and search for lower states, in the DFT code, 2 runs (144 atoms): 222 to 358 s each on 8 vCPUs (AMD EPYC 9755)."]}